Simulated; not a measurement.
{"subject": "Diffusion of Cu along the coincidence interface of Rh(111) with O-terminated α-quartz SiO2(0001)", "series": ["Solutes and the host's own atoms diffusing along the coincidence interface of Rh(111) with O-terminated α-quartz SiO2(0001), in which the moving element changes", "Diffusion of Cu along interfaces of Rh (fcc), in which the liner or cap changes"], "method": "Plane-wave PAW r²SCAN, at a cutoff of 540 eV, with no spin–orbit coupling, zero-point energy, tunnelling or entropy. The periodic cell has 160 sites and one defect, 9.7 Å from its images. Its size is fixed, as are the atoms at its second interface, 14.8 Å away through the Rh and 11.1 Å on the other side. The perfect crystal's cell has 108 sites, and meshes that are about as dense. A learned potential proposed the defect's forms and the hops between them, some of several atoms at once, from 4.5 Å into the Rh, where heights are negative, to 1.0 Å beyond the interface. The guest wasn't tried on the sites of the SiO2 or inside that, where it may lie lower. An optimiser of ours then relaxed on r²SCAN's forces the forms that might be lowest, and the forms and saddles of the lowest routes, aiming at 0.03 eV/Å, on 6 k-points and with a Gaussian smearing of 0.25 eV. Those runs had no spin. It passed by those of the host's hops that the potential, corrected by the case's DFT results, put about 0.3 eV or more under their route's top. For some lesser hop it found only a path that stays under the route's top, and no saddle. Hops in which atoms pass from site to site in a ring round the cell were left out. Each relaxed hop was traced from end to end, in steps that move no atom by more than about 1 Å, so a short one may have no points but its ends and its top. No frequencies were calculated. Each energy is a single point on 28 k-points, with a search for lower electronic states, extrapolated from a smearing of 0.15 eV. There the program solves a few k-points and interpolates to the rest, and the search's trials take a coarser mesh. The other methods are such single points on r²SCAN's deciding structures, on 28 k-points, scaled to their own volume of Rh: PBEsol (510 eV, lengths × 0.9943) and RPBE (510 eV, lengths × 1.0142). Lengths, charges and moments are r²SCAN's. A route is a chain of hops that carries Cu on without end, at least partly along the named direction, and its migration barrier is its highest point over that defect's lowest form. A guest and its vacancy or extra atom travel together, within about half the cell's width, so routes on which they part are left out. Each activation energy counts from the lowest state in its own cell, so where the interface binds the mover it can have a higher one than the crystal and still carry more. An activation energy adds the cost of forming that defect from the lowest state of Cu in the same cell, with the host's atoms taken from or given to the perfect crystal.", "known_errors": "In random cases without a gap, a second search, twice as hard and on another potential, changed the easiest direction's value by 0.03 eV on average (2% of the mean value), and by over 0.1 eV in 4 of 32, and the other direction's by 0.02 eV on average (1% of the mean value), and by over 0.1 eV in 3 of 32. In tests, mostly of metals' grain boundaries, a new search in a cell of about twice the area changed the easiest direction's value by 0.15 eV on average (8% of the mean value), and by over 0.1 eV in 7 of 12, and the other direction's by 0.13 eV on average (6% of the mean value), and by over 0.1 eV in 3 of 11. One ordered boundary or interface at 0 K isn't a real one, which is more disordered and has many routes.", "lab_check": "This sort missed its lab check, of activation energies along wires' interfaces. Differences between liners or caps were off by 0.39 eV, or 128% of their measured size. Real liners and caps are often amorphous, and ours are crystals.", "clean_interface": {"method": "r²SCAN", "surface_cells_of_wire_and_partner": [13, 4], "angle_between_their_shortest_lattice_vectors_deg": 13.9, "wire_strain_percent": 0, "partner_principal_strains_percent": [-1.5, -1.5], "wire_thickness_A": 14.8, "partner_thickness_A": 11.1, "wire_atoms_in_a_full_layer": 13, "wire_atoms_added_at_the_interface": 1, "wires_outer_layers": [{"atoms": 1, "spacing_from_the_partners_first_layer_A": -0.61}, {"atoms": 13, "spacing_from_the_partners_first_layer_A": 1.71}], "pairs_across_the_interface": {"Rh-O": {"shortest_A": 1.97, "within_2.5_A": {"pairs_per_nm2": 20.9, "mean_A": 2.13}}, "Rh-Si": {"shortest_A": 2.73, "within_3.04_A": {"pairs_per_nm2": 3.7, "mean_A": 2.9}}}, "work_of_parting_one_layer_within_the_wire_J_m2": 4.72, "found_by": "learned potentials' searches over translations and the number of the wire's atoms, with the lowest forms relaxed in r²SCAN. The orientation and termination were chosen, and the interface was kept sharp."}, "in_the_perfect_crystal": [{"defect": "Cu on a site", "searched": {"PET-MAD": {"starts": 5, "forms": 1}, "r²SCAN": {"forms": 1}}, "forms": [{"form": "A", "Cu": {"neighbours_A": {"Rh": [2.68, 2.68, 2.68, 2.68, 2.68, 2.68, 2.68, 2.68, 2.68, 2.68, 2.68, 2.68]}, "next_atom_beyond_those_A": 3.79, "Voronoi_volume_A3": 13.6, "from_the_nearest_Rh_site_A": 0.0, "Bader_charge_e": 0.24}, "over_the_lowest_form_eV": {"r²SCAN": 0.0}}], "lowest_form_over_the_lowest_state_of_Cu_here_eV": {"r²SCAN": 0.0, "PBEsol": 0.0, "RPBE": 0.0}}, {"defect": "Cu in place of Rh, with one Rh vacancy", "searched": {"PET-MAD": {"starts": 20, "forms": 4, "paths": 6}, "r²SCAN": {"forms": 4, "paths": 2}}, "forms": [{"form": "A", "Cu": {"neighbours_A": {"Rh": [2.67, 2.67, 2.68, 2.68, 2.68, 2.68, 2.68, 2.68, 2.69, 2.69, 2.7, 2.7]}, "next_atom_beyond_those_A": 3.79, "Voronoi_volume_A3": 13.6, "from_the_nearest_Rh_site_A": 0.01, "Bader_charge_e": 0.24}, "emptiest_Rh_site_before_it_was_emptied": {"neighbours_A": {"Rh": [2.69, 2.69, 2.69, 2.69, 2.69, 2.69, 2.69, 2.69, 2.69, 2.69, 2.69, 2.69]}, "next_atom_beyond_those_A": 3.8, "Voronoi_volume_A3": 13.7}, "nearest_atom_to_that_site_now_A": 2.64, "Cu_to_that_A": 4.65, "over_the_lowest_form_eV": {"r²SCAN": 0.0}}, {"form": "B", "Cu": {"neighbours_A": {"Rh": [2.67, 2.67, 2.67, 2.68, 2.68, 2.68, 2.68, 2.68, 2.68, 2.68, 2.7, 2.72]}, "next_atom_beyond_those_A": 3.79, "Voronoi_volume_A3": 13.7, "from_the_nearest_Rh_site_A": 0.01, "Bader_charge_e": 0.25}, "emptiest_Rh_site_before_it_was_emptied": {"neighbours_A": {"Rh": [2.69, 2.69, 2.69, 2.69, 2.69, 2.69, 2.69, 2.69, 2.69, 2.69, 2.69, 2.69]}, "next_atom_beyond_those_A": 3.8, "Voronoi_volume_A3": 13.7}, "nearest_atom_to_that_site_now_A": 2.64, "Cu_to_that_A": 5.37, "over_the_lowest_form_eV": {"r²SCAN": 0.02}}, {"form": "C", "Cu": {"neighbours_A": {"Rh": [2.64, 2.64, 2.64, 2.64, 2.67, 2.67, 2.7, 2.7, 2.7, 2.7, 2.73]}, "next_atom_beyond_those_A": 3.72, "Voronoi_volume_A3": 14.6, "from_the_nearest_Rh_site_A": 0.05, "Bader_charge_e": 0.23}, "emptiest_Rh_site_before_it_was_emptied": {"neighbours_A": {"Rh": [2.69, 2.69, 2.69, 2.69, 2.69, 2.69, 2.69, 2.69, 2.69, 2.69, 2.69, 2.69]}, "next_atom_beyond_those_A": 3.8, "Voronoi_volume_A3": 13.7}, "nearest_atom_to_that_site_now_A": 2.64, "Cu_to_that_A": 2.64, "over_the_lowest_form_eV": {"r²SCAN": 0.03}}, {"form": "D", "Cu": {"neighbours_A": {"Rh": [2.67, 2.67, 2.67, 2.67, 2.68, 2.68, 2.68, 2.68, 2.69, 2.69, 2.69, 2.69]}, "next_atom_beyond_those_A": 3.78, "Voronoi_volume_A3": 13.6, "from_the_nearest_Rh_site_A": 0.01, "Bader_charge_e": 0.23}, "emptiest_Rh_site_before_it_was_emptied": {"neighbours_A": {"Rh": [2.69, 2.69, 2.69, 2.69, 2.69, 2.69, 2.69, 2.69, 2.69, 2.69, 2.69, 2.69]}, "next_atom_beyond_those_A": 3.8, "Voronoi_volume_A3": 13.7}, "nearest_atom_to_that_site_now_A": 2.64, "Cu_to_that_A": 3.79, "over_the_lowest_form_eV": {"r²SCAN": 0.09}}], "lowest_form_over_the_lowest_state_of_Cu_here_eV": {"r²SCAN": 1.79, "PBEsol": 2.03, "RPBE": 1.68}, "main_hops": [{"hop": 1, "between_forms": ["C", "C"], "atoms_that_move_A": [["Cu", 2.58]], "Cu_at_the_top": {"neighbours_A": {"Rh": [2.41, 2.41, 2.41, 2.42]}, "next_atom_beyond_those_A": 2.93, "Voronoi_volume_A3": 16.9, "Bader_charge_e": 0.28}, "top_over_its_two_ends_eV": {"r²SCAN": [0.89, 0.89]}, "top_over_the_lowest_form_eV": {"r²SCAN": 0.92}}, {"hop": 2, "between_forms": ["C", "C"], "atoms_that_move_A": [["Rh", 2.62]], "Rh_at_the_top": {"neighbours_A": {"Cu": [2.42], "Rh": [2.43, 2.47, 2.5, 2.83, 2.83, 2.99, 2.99]}, "next_atom_beyond_those_A": 3.45, "Voronoi_volume_A3": 17.1, "Bader_charge_e": 0.04}, "top_over_its_two_ends_eV": {"r²SCAN": [1.63, 1.63]}, "top_over_the_lowest_form_eV": {"r²SCAN": 1.65}}], "lowest_route_in_any_direction": {"hops_in_a_repeat": 4, "repeat_A": 2.69, "highest_hop": 2, "migration_barrier_eV": {"r²SCAN": 1.65, "PBEsol": 1.76, "RPBE": 1.54}}}, {"defect": "Cu as an interstitial, or on a site beside an interstitial Rh atom", "not_calculated": "The learned potential put this defect's forms, and any routes that it found, over 1 eV above another's."}], "at_the_interface": [{"defect": "Cu on a site", "searched": {"PET-MAD": {"starts": 42, "forms": 26}, "r²SCAN": {"forms": 5}}, "forms": [{"form": "A", "Cu": {"height_A": -0.97, "neighbours_A": {"Rh": [2.61, 2.63, 2.65, 2.66, 2.66, 2.66, 2.7, 2.71, 2.71]}, "next_atom_beyond_those_A": 3.01, "Voronoi_volume_A3": 15.9, "from_the_nearest_Rh_site_A": 0.14, "Bader_charge_e": 0.28}, "host_atoms_well_off_their_sites": 1, "over_the_lowest_form_eV": {"r²SCAN": 0.0}}, {"form": "B", "Cu": {"height_A": -0.91, "neighbours_A": {"O": [2.06]}, "next_atom_beyond_those_A": 2.55, "Voronoi_volume_A3": 13.2, "from_the_nearest_Rh_site_A": 0.1, "Bader_charge_e": 0.46}, "over_the_lowest_form_eV": {"r²SCAN": 0.07}}], "lowest_form_over_the_lowest_state_of_Cu_here_eV": {"r²SCAN": 0.0, "PBEsol": 0.29, "RPBE": 0.46}}, {"defect": "Cu in place of Rh, with one Rh vacancy", "searched": {"PET-MAD": {"starts": 292, "forms": 319, "paths": 466}, "r²SCAN": {"forms": 27, "paths": 13, "further_tops_looked_at": 14}}, "forms": [{"form": "A", "Cu": {"height_A": -0.87, "neighbours_A": {"O": [2.08, 2.42], "Rh": [2.64, 2.66, 2.66, 2.68, 2.68, 2.69, 2.73, 2.76, 2.8]}, "next_atom_beyond_those_A": 3.22, "Voronoi_volume_A3": 13.3, "from_the_nearest_Rh_site_A": 0.19, "Bader_charge_e": 0.49}, "emptiest_Rh_site_before_it_was_emptied": {"height_A": 1.38, "neighbours_A": {"O": [1.97, 2.06, 2.07, 2.1]}, "next_atom_beyond_those_A": 2.46, "Voronoi_volume_A3": 12.4}, "nearest_atom_to_that_site_now_A": 1.74, "Cu_to_that_A": 5.01, "host_atoms_well_off_their_sites": 1, "over_the_lowest_form_eV": {"r²SCAN": 0.0}}, {"form": "B", "Cu": {"height_A": -0.97, "neighbours_A": {"O": [2.03]}, "next_atom_beyond_those_A": 2.54, "Voronoi_volume_A3": 13.1, "from_the_nearest_Rh_site_A": 0.07, "Bader_charge_e": 0.43}, "emptiest_Rh_site_before_it_was_emptied": {"height_A": 1.38, "neighbours_A": {"O": [1.97, 2.06, 2.07, 2.1]}, "next_atom_beyond_those_A": 2.46, "Voronoi_volume_A3": 12.4}, "nearest_atom_to_that_site_now_A": 1.84, "Cu_to_that_A": 3.38, "host_atoms_well_off_their_sites": 1, "over_the_lowest_form_eV": {"r²SCAN": 0.05}}, {"form": "C", "Cu": {"height_A": -0.84, "neighbours_A": {"O": [2.09]}, "next_atom_beyond_those_A": 2.69, "Voronoi_volume_A3": 15.4, "from_the_nearest_Rh_site_A": 0.18, "Bader_charge_e": 0.44}, "emptiest_Rh_site_before_it_was_emptied": {"height_A": -1.0, "neighbours_A": {"O": [2.17]}, "next_atom_beyond_those_A": 2.61, "Voronoi_volume_A3": 13.4}, "nearest_atom_to_that_site_now_A": 2.5, "Cu_to_that_A": 2.54, "host_atoms_well_off_their_sites": 3, "over_the_lowest_form_eV": {"r²SCAN": 0.83}}, {"form": "D", "Cu": {"height_A": -0.81, "neighbours_A": {"O": [2.07]}, "next_atom_beyond_those_A": 2.6, "Voronoi_volume_A3": 13.9, "from_the_nearest_Rh_site_A": 0.09, "Bader_charge_e": 0.46}, "emptiest_Rh_site_before_it_was_emptied": {"height_A": -1.01, "neighbours_A": {"O": [2.04]}, "next_atom_beyond_those_A": 2.59, "Voronoi_volume_A3": 13.3}, "nearest_atom_to_that_site_now_A": 1.81, "Cu_to_that_A": 2.68, "over_the_lowest_form_eV": {"r²SCAN": 0.97}}, {"form": "E", "Cu": {"height_A": -0.88, "neighbours_A": {"O": [2.16]}, "next_atom_beyond_those_A": 2.62, "Voronoi_volume_A3": 15.8, "from_the_nearest_Rh_site_A": 0.08, "Bader_charge_e": 0.41}, "emptiest_Rh_site_before_it_was_emptied": {"height_A": -0.73, "neighbours_A": {"O": [2.08, 2.11]}, "next_atom_beyond_those_A": 2.65, "Voronoi_volume_A3": 13.0}, "nearest_atom_to_that_site_now_A": 1.94, "Cu_to_that_A": 2.8, "host_atoms_well_off_their_sites": 1, "over_the_lowest_form_eV": {"r²SCAN": 0.99}}, {"form": "F", "Cu": {"height_A": -0.98, "neighbours_A": {"O": [1.9]}, "next_atom_beyond_those_A": 2.55, "Voronoi_volume_A3": 14.1, "from_the_nearest_Rh_site_A": 0.08, "Bader_charge_e": 0.45}, "emptiest_Rh_site_before_it_was_emptied": {"height_A": -0.89, "neighbours_A": {"O": [2.26, 2.84, 3.05], "Rh": [2.64, 2.64, 2.64, 2.65, 2.68, 2.71, 2.71, 2.73, 2.74]}, "next_atom_beyond_those_A": 3.26, "Voronoi_volume_A3": 13.5}, "nearest_atom_to_that_site_now_A": 2.57, "Cu_to_that_A": 2.62, "over_the_lowest_form_eV": {"r²SCAN": 1.02}}], "lowest_form_over_the_lowest_state_of_Cu_here_eV": {"r²SCAN": 0.12, "PBEsol": 0.0, "RPBE": 0.0}, "main_hops": [{"hop": 1, "between_forms": ["F", "D"], "atoms_that_move_A": [["Cu", 2.62]], "Cu_at_the_top": {"height_A": -0.95, "neighbours_A": {"O": [1.9]}, "next_atom_beyond_those_A": 2.35, "Voronoi_volume_A3": 16.2, "Bader_charge_e": 0.5}, "top_over_its_two_ends_eV": {"r²SCAN": [0.84, 0.9]}, "top_over_the_lowest_form_eV": {"r²SCAN": 1.87}}, {"hop": 2, "between_forms": ["one that isn't listed", "one that isn't listed"], "atoms_that_move_A": [["Rh", 2.58]], "Rh_at_the_top": {"height_A": -1.08, "neighbours_A": {"O": [1.99]}, "next_atom_beyond_those_A": 2.42, "Voronoi_volume_A3": 15.8, "Bader_charge_e": 0.33, "moment_muB": 0.4}, "top_over_the_lowest_form_eV": {"r²SCAN": 2.13}}, {"hop": 3, "between_forms": ["C", "E"], "atoms_that_move_A": [["Rh", 2.56], ["O", 1.0], ["O", 0.99], ["O", 0.82]], "Rh_at_the_top": {"height_A": -0.95, "neighbours_A": {"O": [2.0], "Rh": [2.4, 2.43], "Cu": [2.54]}, "next_atom_beyond_those_A": 2.8, "Voronoi_volume_A3": 16.0, "Bader_charge_e": 0.39, "moment_muB": 0.85}, "top_over_its_two_ends_eV": {"r²SCAN": [1.36, 1.21]}, "top_over_the_lowest_form_eV": {"r²SCAN": 2.19}}, {"hop": 4, "between_forms": ["one that isn't listed", "F"], "atoms_that_move_A": [["Rh", 2.62]], "Rh_at_the_top": {"height_A": -0.92, "neighbours_A": {"O": [2.09], "Rh": [2.42, 2.45], "Cu": [2.56]}, "next_atom_beyond_those_A": 2.83, "Voronoi_volume_A3": 17.7, "Bader_charge_e": 0.34, "moment_muB": 0.72}, "top_over_the_lowest_form_eV": {"r²SCAN": 2.2}}], "lowest_route_along_[-101]": {"hops_in_a_repeat": 17, "repeat_A": {"[-101]": 2.69, "[1-21]": 9.31}, "highest_hop": 4, "migration_barrier_eV": {"r²SCAN": 2.2, "PBEsol": 2.81, "RPBE": 2.48}}, "lowest_route_along_[1-21]": {"hops_in_a_repeat": 17, "repeat_A": {"[-101]": 2.69, "[1-21]": 9.31}, "highest_hop": 4, "migration_barrier_eV": {"r²SCAN": 2.2, "PBEsol": 2.81, "RPBE": 2.48}}}, {"defect": "Cu as an interstitial, or on a site beside an interstitial Rh atom", "searched": {"PET-MAD": {"starts": 313, "forms": 119, "paths": 242}, "r²SCAN": {"forms": 8, "paths": 3, "further_tops_looked_at": 7}}, "forms": [{"form": "A", "Cu": {"height_A": 1.14, "neighbours_A": {"O": [1.81, 1.87]}, "next_atom_beyond_those_A": 2.17, "Voronoi_volume_A3": 12.1, "from_the_nearest_Rh_site_A": 2.32, "Bader_charge_e": 0.83, "moment_muB": 0.01}, "host_atoms_well_off_their_sites": 1, "over_the_lowest_form_eV": {"r²SCAN": 0.0}}, {"form": "B", "Cu": {"height_A": 1.11, "neighbours_A": {"O": [2.03, 2.03, 2.08]}, "next_atom_beyond_those_A": 2.58, "Voronoi_volume_A3": 13.1, "from_the_nearest_Rh_site_A": 2.37, "Bader_charge_e": 0.74}, "host_atoms_well_off_their_sites": 4, "over_the_lowest_form_eV": {"r²SCAN": 0.22}}, {"form": "C", "Cu": {"height_A": 1.05, "neighbours_A": {"O": [1.81, 1.82]}, "next_atom_beyond_those_A": 2.52, "Voronoi_volume_A3": 12.1, "from_the_nearest_Rh_site_A": 2.39, "Bader_charge_e": 0.77}, "host_atoms_well_off_their_sites": 4, "over_the_lowest_form_eV": {"r²SCAN": 0.54}}], "lowest_form_over_the_lowest_state_of_Cu_here_eV": {"r²SCAN": 0.16, "PBEsol": 0.78, "RPBE": 1.0}, "main_hops": [{"hop": 1, "between_forms": ["C", "one that isn't listed"], "atoms_that_move_A": [["Cu", 2.1]], "Cu_at_the_top": {"height_A": 1.24, "neighbours_A": {"O": [1.85, 1.99, 2.14, 2.35], "Rh": [2.43], "Si": [2.46]}, "next_atom_beyond_those_A": 2.82, "Voronoi_volume_A3": 11.8, "Bader_charge_e": 0.86}, "top_over_the_lowest_form_eV": {"r²SCAN": 1.21}}, {"hop": 2, "between_forms": ["B", "C"], "atoms_that_move_A": [["Cu", 3.56]], "Cu_at_the_top": {"height_A": 0.89, "neighbours_A": {"O": [1.77, 1.94]}, "next_atom_beyond_those_A": 2.14, "Voronoi_volume_A3": 11.9, "Bader_charge_e": 0.81}, "top_over_its_two_ends_eV": {"r²SCAN": [1.02, 0.7]}, "top_over_the_lowest_form_eV": {"r²SCAN": 1.24}}], "lowest_route_along_[-101]": {"hops_in_a_repeat": 6, "repeat_A": {"[-101]": 9.41, "[1-21]": 2.33}, "highest_hop": 2, "migration_barrier_eV": {"r²SCAN": 1.24, "PBEsol": 1.24, "RPBE": 1.0}}, "lowest_route_along_[1-21]": {"hops_in_a_repeat": 6, "repeat_A": {"[-101]": 9.41, "[1-21]": 2.33}, "highest_hop": 2, "migration_barrier_eV": {"r²SCAN": 1.24, "PBEsol": 1.24, "RPBE": 1.0}}}], "result": {"in the perfect crystal": {"carried_in_r²SCAN_by": "Cu in place of Rh, with one Rh vacancy", "activation_energy_eV": {"r²SCAN": 3.44, "PBEsol": 3.78, "RPBE": 3.21}}, "along [-101]": {"carried_in_r²SCAN_by": "Cu as an interstitial, or on a site beside an interstitial Rh atom", "activation_energy_eV": {"r²SCAN": 1.4, "PBEsol": 2.02, "RPBE": 2.0}}, "along [1-21]": {"carried_in_r²SCAN_by": "Cu as an interstitial, or on a site beside an interstitial Rh atom", "activation_energy_eV": {"r²SCAN": 1.4, "PBEsol": 2.02, "RPBE": 2.0}}, "segregation_energy_eV_negative_if_bound": {"r²SCAN": -0.55, "PBEsol": -0.91, "RPBE": -1.09}, "easiest_top_over_the_lowest_state_in_the_perfect_crystal_eV": {"r²SCAN": 0.86, "PBEsol": 1.11, "RPBE": 0.91}, "easiest_direction_less_the_perfect_crystal_eV": {"r²SCAN": -2.04, "PBEsol": -1.76, "RPBE": -1.21}, "agreement": "The methods agree on the sign. In r²SCAN, PBEsol and RPBE the activation energy is lower along the interface. They span 0.83 eV, or 41% of the largest.", "with_the_segregation_energy_counted": {"about": "That difference plus the segregation energy is the change in the activation energy of the flux of Cu, while it's dilute and in equilibrium with the perfect crystal. A strongly bound one soon fills its sites, and then gains less.", "easiest_direction_less_the_perfect_crystal_eV": {"r²SCAN": -2.58, "PBEsol": -2.68, "RPBE": -2.3}, "agreement": "The methods agree on the sign. In r²SCAN, PBEsol and RPBE that flux has a lower activation energy along the interface. They span 0.38 eV, or 14% of the largest."}, "log10_rates": {"about": "The common logarithm of (kT/h) exp(−E/kT), per second, with that activation energy as E. The prefactor is assumed, and entropies and correlation are left out, so it may be off by a few powers of ten.", "at_100_C": {"easiest direction": {"r²SCAN": -6.0, "PBEsol": -14.4, "RPBE": -14.1, "spread": 8.4}, "perfect crystal": {"r²SCAN": -33.6, "PBEsol": -38.2, "RPBE": -30.5, "spread": 7.7}}, "at_400_C": {"easiest direction": {"r²SCAN": 2.7, "PBEsol": -2.0, "RPBE": -1.8, "spread": 4.7}, "perfect crystal": {"r²SCAN": -12.6, "PBEsol": -15.2, "RPBE": -10.9, "spread": 4.3}}}}, "structures": {"of": "Cu as an interstitial, or on a site beside an interstitial Rh atom, at the interface, relaxed in r²SCAN", "cell_A": [[9.4058, 2.3273, 0.0], [-6.7184, 6.982, 0.0], [1.2485, 0.1723, 25.9086]], "interface_at_z_A": 12.95, "symbols": "Si Si Si Si O O O O O O O O Rh Rh Rh Rh Rh Rh Rh Rh Rh Rh Rh Rh Rh O O O O O O O O Si Si Si Si O O O O O O O O Si Si Si Si O O O O O O O O Si Si Si Si O O O O O O O O Si Si Si Si O O O O O O O O Rh Rh Rh Rh Rh Rh Rh Rh Rh Rh Rh Rh Rh Rh Rh Rh Rh Rh Rh Rh Rh Rh Rh Rh Rh Rh Rh Rh Rh Rh Rh Rh Rh Rh Rh Rh Rh Rh Rh Rh Rh Rh Rh Rh Rh Rh Rh Rh Rh Rh Rh Rh Rh Rh Rh Rh Rh Rh Rh Rh Rh Rh Rh Rh Rh Rh Rh Rh Rh Rh Rh Rh Rh Rh Rh Rh Rh Rh Rh Cu", "lowest_form_A": [[6.76, 2.8, 22.11], [3.54, 5.82, 22.06], [2.09, 1.31, 22.21], [-1.37, 5.14, 22.06], [6.55, 1.61, 23.21], [3.37, 4.38, 22.75], [-4.51, 6.91, 23.08], [-1.42, 3.8, 22.94], [-1.53, 6.42, 23.09], [1.36, 2.38, 23.24], [3.61, 6.9, 23.31], [6.4, 4.16, 22.87], [-2.98, 6.44, 24.56], [2.43, 1.87, 24.94], [1.06, 4.14, 24.84], [-0.33, 6.39, 24.82], [5.12, 1.81, 24.82], [3.71, 4.15, 24.73], [2.33, 6.46, 24.86], [1.05, 8.77, 24.84], [6.4, 4.16, 24.82], [5.03, 6.44, 24.83], [3.72, 8.83, 24.82], [-0.25, 1.8, 24.83], [-1.66, 4.07, 24.86], [5.11, 1.4, 13.71], [1.47, 4.11, 14.12], [9.45, 1.65, 14.0], [5.5, 6.0, 13.67], [0.42, 6.58, 14.11], [4.01, 3.7, 13.69], [-3.67, 6.24, 14.3], [8.11, 4.02, 14.08], [1.25, 5.48, 14.96], [4.47, 2.56, 14.72], [-3.58, 4.7, 14.85], [8.94, 2.85, 14.9], [5.62, 3.13, 15.69], [2.67, 6.07, 15.4], [0.76, 1.46, 15.52], [-1.95, 4.7, 15.34], [0.42, 5.04, 16.31], [3.35, 1.82, 15.63], [5.08, 6.54, 16.2], [8.09, 2.34, 16.17], [6.63, 2.53, 16.8], [3.6, 6.13, 16.7], [2.04, 1.49, 16.52], [-1.08, 4.69, 16.77], [-0.62, 8.06, 17.24], [3.54, 4.72, 17.46], [-4.69, 7.06, 17.3], [-1.23, 3.21, 17.35], [-1.57, 5.77, 17.85], [1.9, 2.65, 17.62], [3.11, 7.29, 17.7], [6.66, 3.52, 18.07], [-1.02, 7.16, 18.51], [2.61, 3.83, 18.46], [3.82, 8.56, 18.4], [7.32, 4.9, 18.58], [-2.21, 7.86, 19.33], [1.43, 4.68, 19.14], [9.33, 2.44, 19.02], [6.15, 5.92, 18.97], [0.27, 6.96, 19.46], [3.57, 3.29, 19.62], [4.79, 8.07, 19.58], [-1.11, 2.33, 19.84], [1.06, 5.78, 20.26], [4.36, 2.11, 20.38], [5.69, 6.89, 20.18], [9.1, 3.35, 20.34], [5.82, 2.61, 20.81], [2.37, 6.3, 21.02], [1.18, 1.34, 20.88], [-2.45, 5.26, 20.88], [0.09, 5.17, 21.37], [3.57, 1.65, 21.7], [4.91, 5.98, 21.24], [8.28, 2.66, 21.53], [-2.92, 5.52, 1.05], [2.51, 0.87, 1.04], [1.16, 3.21, 1.11], [-0.22, 5.52, 1.03], [-1.55, 7.84, 1.11], [3.82, 3.2, 1.03], [2.48, 5.52, 1.11], [1.15, 7.86, 1.04], [6.52, 3.21, 1.03], [5.14, 5.53, 1.04], [3.84, 7.86, 1.05], [-0.19, 0.85, 1.1], [-1.56, 3.2, 1.1], [-1.56, 4.72, 3.27], [-2.88, 7.06, 3.28], [2.49, 2.4, 3.25], [1.14, 4.74, 3.26], [-0.21, 7.05, 3.25], [5.18, 2.4, 3.27], [3.83, 4.73, 3.25], [2.48, 7.05, 3.28], [7.86, 2.4, 3.23], [6.52, 4.72, 3.26], [-4.24, 4.74, 3.23], [-5.58, 7.06, 3.25], [-0.2, 2.41, 3.26], [-0.21, 3.96, 5.44], [-1.55, 6.28, 5.45], [3.82, 1.63, 5.46], [2.48, 3.96, 5.45], [1.15, 6.29, 5.45], [6.51, 1.63, 5.45], [5.17, 3.96, 5.45], [3.82, 6.28, 5.45], [2.48, 8.61, 5.45], [7.86, 3.95, 5.44], [-2.9, 3.95, 5.44], [-4.24, 6.28, 5.45], [1.14, 1.63, 5.45], [1.13, 3.19, 7.64], [-0.19, 5.52, 7.62], [-1.55, 7.83, 7.65], [3.81, 3.19, 7.65], [2.48, 5.51, 7.68], [1.15, 7.84, 7.64], [6.52, 3.18, 7.64], [5.17, 5.51, 7.63], [3.82, 7.84, 7.66], [-0.2, 0.86, 7.63], [-1.54, 3.18, 7.62], [-2.9, 5.5, 7.64], [2.47, 0.86, 7.64], [2.48, 2.4, 9.84], [1.16, 4.74, 9.87], [-0.21, 7.05, 9.79], [5.17, 2.41, 9.78], [3.79, 4.73, 9.85], [2.48, 7.04, 9.91], [7.85, 2.37, 9.87], [6.5, 4.7, 9.84], [5.16, 7.06, 9.81], [-5.58, 7.04, 9.86], [-0.22, 2.38, 9.8], [-1.57, 4.7, 9.79], [-2.91, 7.05, 9.79], [3.82, 1.61, 11.9], [2.43, 4.02, 12.15], [1.08, 6.34, 12.05], [6.48, 1.65, 11.96], [5.16, 3.96, 11.94], [3.86, 6.32, 12.01], [2.5, 8.62, 12.02], [-2.88, 3.95, 11.93], [-4.22, 6.32, 12.08], [1.15, 1.63, 11.93], [-0.25, 3.96, 11.89], [-1.57, 6.24, 11.88], [-1.62, 6.52, 14.33], [7.84, 3.94, 12.01], [9.49, 5.28, 14.1]], "top_of_the_easiest_route_A": [[6.76, 2.8, 22.11], [3.54, 5.82, 22.06], [2.09, 1.31, 22.21], [-1.37, 5.14, 22.06], [6.55, 1.61, 23.21], [3.37, 4.38, 22.75], [-4.51, 6.91, 23.08], [-1.42, 3.8, 22.94], [-1.53, 6.42, 23.09], [1.36, 2.38, 23.24], [3.61, 6.9, 23.31], [6.4, 4.16, 22.87], [-2.98, 6.44, 24.56], [2.43, 1.87, 24.94], [1.06, 4.14, 24.84], [-0.33, 6.39, 24.82], [5.12, 1.81, 24.82], [3.71, 4.15, 24.73], [2.33, 6.46, 24.86], [1.05, 8.77, 24.84], [6.4, 4.16, 24.82], [5.03, 6.44, 24.83], [3.72, 8.83, 24.82], [-0.25, 1.8, 24.83], [-1.66, 4.07, 24.86], [4.52, 1.61, 13.8], [0.72, 5.2, 13.7], [9.4, 1.78, 13.98], [5.5, 5.88, 13.6], [-0.16, 7.42, 14.78], [3.72, 3.95, 14.73], [-3.96, 6.13, 14.14], [8.15, 4.15, 14.0], [0.67, 6.11, 15.09], [4.37, 2.59, 15.13], [-3.77, 4.63, 14.79], [9.06, 3.1, 14.85], [5.8, 2.94, 15.75], [2.25, 6.35, 15.48], [1.0, 1.55, 15.38], [-2.23, 4.85, 15.42], [0.19, 5.09, 16.25], [3.55, 1.62, 16.16], [4.76, 6.49, 16.05], [8.33, 2.6, 16.23], [6.86, 2.5, 16.85], [3.32, 6.13, 16.69], [2.0, 1.44, 16.64], [-1.28, 4.76, 16.78], [-0.22, 8.01, 17.42], [3.27, 4.68, 17.36], [-4.87, 6.96, 17.32], [-1.35, 3.28, 17.35], [-1.66, 5.88, 17.89], [1.74, 2.56, 17.77], [3.01, 7.19, 17.85], [6.69, 3.51, 18.11], [-1.0, 7.21, 18.57], [2.46, 3.82, 18.48], [3.72, 8.5, 18.47], [7.28, 4.91, 18.6], [-2.22, 8.02, 19.23], [1.3, 4.7, 19.15], [9.24, 2.39, 19.09], [6.09, 5.92, 19.0], [0.12, 6.94, 19.7], [3.51, 3.39, 19.64], [4.75, 8.08, 19.63], [-1.11, 2.37, 19.84], [1.02, 5.76, 20.33], [4.33, 2.2, 20.35], [5.68, 6.9, 20.2], [9.08, 3.38, 20.36], [5.79, 2.67, 20.82], [2.38, 6.28, 21.02], [1.16, 1.35, 20.89], [-2.42, 5.27, 20.85], [0.14, 5.1, 21.49], [3.56, 1.66, 21.67], [4.93, 6.01, 21.29], [8.28, 2.69, 21.57], [-2.91, 5.52, 1.04], [2.52, 0.87, 1.03], [1.17, 3.2, 1.1], [-0.2, 5.51, 1.02], [-1.53, 7.83, 1.1], [3.84, 3.2, 1.03], [2.5, 5.52, 1.1], [1.17, 7.86, 1.04], [6.53, 3.21, 1.03], [5.16, 5.53, 1.04], [3.86, 7.85, 1.05], [-0.18, 0.85, 1.1], [-1.54, 3.2, 1.1], [-1.52, 4.72, 3.26], [-2.85, 7.05, 3.26], [2.52, 2.4, 3.24], [1.17, 4.74, 3.25], [-0.18, 7.05, 3.24], [5.21, 2.39, 3.26], [3.86, 4.72, 3.24], [2.51, 7.05, 3.27], [7.89, 2.4, 3.23], [6.55, 4.72, 3.25], [-4.2, 4.74, 3.22], [-5.55, 7.05, 3.23], [-0.17, 2.4, 3.26], [-0.16, 3.95, 5.43], [-1.5, 6.28, 5.43], [3.88, 1.62, 5.44], [2.53, 3.94, 5.43], [1.19, 6.28, 5.44], [6.56, 1.63, 5.44], [5.22, 3.95, 5.43], [3.88, 6.27, 5.44], [2.53, 8.6, 5.44], [7.91, 3.95, 5.44], [-2.85, 3.95, 5.43], [-4.19, 6.27, 5.43], [1.19, 1.62, 5.44], [1.19, 3.18, 7.61], [-0.13, 5.52, 7.6], [-1.48, 7.83, 7.64], [3.89, 3.16, 7.63], [2.55, 5.5, 7.63], [1.21, 7.84, 7.64], [6.58, 3.17, 7.64], [5.24, 5.51, 7.6], [3.89, 7.83, 7.64], [-0.15, 0.84, 7.64], [-1.48, 3.17, 7.64], [-2.81, 5.5, 7.62], [2.54, 0.83, 7.61], [2.56, 2.36, 9.76], [1.21, 4.72, 9.75], [-0.12, 7.05, 9.82], [5.26, 2.41, 9.81], [3.93, 4.74, 9.75], [2.57, 7.05, 9.88], [7.94, 2.39, 9.86], [6.61, 4.72, 9.8], [5.26, 7.06, 9.77], [-5.51, 7.03, 9.84], [-0.14, 2.4, 9.85], [-1.48, 4.72, 9.83], [-2.82, 7.04, 9.8], [3.9, 1.66, 11.9], [2.59, 3.89, 11.8], [1.23, 6.26, 11.94], [6.59, 1.62, 11.98], [5.28, 3.94, 11.92], [3.96, 6.29, 11.97], [2.57, 8.62, 12.03], [7.96, 3.98, 12.04], [-2.78, 3.96, 11.92], [-4.17, 6.29, 12.03], [1.25, 1.64, 11.93], [-0.09, 3.96, 11.97], [-1.5, 6.29, 11.98], [-2.04, 6.75, 14.43], [2.64, 5.03, 13.84]]}, "run_times": ["search for forms and paths on the learned potential PET-MAD, 21 runs (107 to 161 atoms): 2 to 1,765 s each on 8 vCPUs (AMD EPYC, AMD EPYC 9755, Intel Xeon).", "search for forms and paths on the learned potential PET-MAD, 3 runs (159 to 161 atoms): 31 to 5,903 s each on 16 vCPUs (AMD EPYC, AMD EPYC 9755, Intel Xeon).", "r²SCAN relaxations of forms, paths and saddles in the DFT code, 68 runs (159 to 161 atoms): 195 to 7,572 s each on 16 vCPUs (AMD EPYC, AMD EPYC 9755, Intel Xeon).", "r²SCAN single point, with a search for lower electronic states, in the DFT code, 20 runs (107 to 161 atoms): 43 to 123 s each on one H100.", "PBEsol stresses of the perfect crystal, for its lattice, in the DFT code (1 atoms): 6 s on 16 vCPUs (AMD EPYC).", "PBEsol single point, with a search for lower electronic states, in the DFT code, 11 runs (108 to 161 atoms): 22 to 36 s each on one H100.", "RPBE stresses of the perfect crystal, for its lattice, in the DFT code (1 atoms): 5 s on 16 vCPUs (AMD EPYC).", "RPBE single point, with a search for lower electronic states, in the DFT code, 10 runs (108 to 161 atoms): 24 to 44 s each on one H100.", "force constants on the learned potential PET-MAD, from which DFT's optimiser starts, 2 runs (159 atoms): 71 to 89 s each on 8 vCPUs (AMD EPYC 9755).", "r²SCAN relaxations of forms, paths and saddles in the DFT code, 2 runs (159 atoms): 18 to 23 s each on one H100.", "RPBE single point, with a search for lower electronic states, in the DFT code (160 atoms): 27 s on one H200.", "r²SCAN relaxations of forms, paths and saddles in the DFT code, 6 runs (107 to 108 atoms): 293 to 1,008 s each on 8 vCPUs (AMD EPYC, Intel Xeon).", "r²SCAN single point, with a search for lower electronic states, in the DFT code, 5 runs (107 atoms): 468 to 1,253 s each on 16 vCPUs (AMD EPYC, Intel Xeon).", "PBEsol single point, with a search for lower electronic states, in the DFT code, 3 runs (107 atoms): 221 to 635 s each on 16 vCPUs (Intel Xeon).", "RPBE single point, with a search for lower electronic states, in the DFT code, 3 runs (107 atoms): 241 to 491 s each on 16 vCPUs (AMD EPYC, Intel Xeon).", "r²SCAN single point, with a search for lower electronic states, in the DFT code (108 atoms): 37 s on one H200."]}